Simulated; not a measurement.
{"material": "amorphous Mg₆₃Si₃₇ oxide", "family": "silicate, aluminate and oxynitride glasses", "design": {"Al": 0, "Mg": 63, "Sr": 0, "La": 0, "Y": 0, "Sc": 0, "Ta": 0, "Ti": 0, "nitrogen": 0}, "nominal_atomic_percent": {"Mg": 26.58, "Si": 15.61, "O": 57.81}, "method": "One small cell of this glass, which a learned potential quenched from the melt. r²SCAN in the DFT code relaxed the atoms without spin, in a cell whose volume the potential had set, and HSE06 was run on the result. A gap lies between a cell's highest filled and lowest empty levels at Γ, so tail and defect states count. The formation energy is from the elements' crystals and O₂ and N₂ molecules, with no correction. The quench is many orders of magnitude faster than any real melt's, and the glass has no hydrogen or pores, so a deposited film may be denser or lighter. This composition may crystallise or unmix when it is really melted.", "check_against_measurements": "None of these values has been checked against measurements.", "atoms_in_the_cell": {"Mg": 21, "O": 45, "Si": 12}, "shows_crystalline_order": false, "formation_energy_ev_per_atom": -2.905, "r2scan_gap_ev": 4.096, "hse06_gap_ev": 5.18, "relaxation": {"converged": true, "steps": 4, "energy_change_ev": -0.059, "largest_force_left_ev_per_angstrom": 0.022}, "structure_from_the_learned_potential": {"cubic_cell_side_angstrom": 9.806, "positions_angstrom": {"Mg": [[7.25, 6.817, 9.176], [9.058, 9.721, 7.893], [7.58, 7.62, 2.36], [5.84, 1.43, 7.274], [3.858, 6.435, 1.425], [2.233, 8.307, 3.022], [2.024, 4.657, 7.729], [4.982, 9.715, 4.751], [8.622, 1.091, 2.623], [0.023, 6.518, 4.393], [6.777, 7.023, 6.592], [4.374, 2.984, 2.76], [2.892, 1.967, 5.664], [8.83, 4.454, 7.314], [2.825, 9.399, 7.257], [1.831, 1.774, 2.387], [5.661, 4.409, 7.145], [1.537, 9.27, 0.027], [9.055, 4.106, 2.572], [7.255, 2.943, 9.662], [3.919, 3.482, 9.533]], "O": [[0.503, 5.806, 7.185], [8.968, 9.714, 5.737], [0.529, 8.481, 1.489], [0.413, 0.984, 9.214], [0.2, 6.402, 9.674], [7.505, 8.387, 0.569], [7.334, 4.386, 1.267], [7.256, 5.356, 7.732], [2.056, 3.631, 6.128], [1.877, 3.341, 9.129], [0.588, 0.862, 3.605], [0.99, 8.23, 4.532], [7.555, 1.305, 1.003], [3.369, 7.398, 6.828], [9.156, 6.283, 2.391], [1.076, 8.423, 8.079], [5.903, 4.145, 3.505], [7.724, 9.279, 3.418], [1.995, 6.49, 2.087], [5.597, 7.293, 8.272], [6.447, 8.982, 5.79], [5.921, 6.544, 2.117], [9.037, 3.248, 8.789], [2.694, 3.069, 3.762], [3.907, 8.039, 4.279], [8.492, 7.706, 7.855], [1.621, 0.569, 6.025], [2.811, 5.7, 4.721], [5.249, 6.017, 5.73], [4.57, 4.55, 1.386], [7.147, 0.425, 8.428], [6.514, 2.971, 5.921], [3.189, 0.289, 9.067], [3.905, 5.133, 8.122], [3.693, 2.106, 1.179], [0.351, 2.739, 1.437], [4.232, 0.787, 6.339], [2.861, 9.722, 1.836], [3.3, 7.221, 9.563], [0.48, 4.612, 4.169], [5.456, 1.673, 3.838], [8.107, 7.209, 4.981], [8.036, 2.682, 3.655], [5.349, 9.782, 0.723], [5.573, 2.924, 8.579]], "Si": [[6.57, 2.8, 4.305], [3.858, 0.548, 0.688], [0.501, 2.569, 9.582], [6.907, 0.046, 0.206], [0.547, 6.879, 1.42], [0.633, 9.759, 4.939], [6.041, 4.938, 2.047], [7.799, 8.81, 4.959], [1.973, 4.287, 4.649], [0.164, 7.091, 8.148], [4.091, 6.785, 8.254], [3.902, 6.782, 5.328]]}}, "structure_relaxed_by_dft": {"cubic_cell_side_angstrom": 9.806, "positions_angstrom": {"Mg": [[7.239, 6.832, 9.166], [9.049, 9.718, 7.9], [7.571, 7.628, 2.348], [5.847, 1.409, 7.29], [3.835, 6.417, 1.388], [2.221, 8.305, 3.015], [2.029, 4.692, 7.743], [5.001, 9.722, 4.758], [8.618, 1.083, 2.639], [0.027, 6.517, 4.38], [6.763, 7.004, 6.589], [4.376, 2.977, 2.749], [2.88, 1.963, 5.703], [8.826, 4.473, 7.352], [2.848, 9.384, 7.267], [1.831, 1.779, 2.385], [5.661, 4.392, 7.142], [1.531, 9.273, 0.022], [9.056, 4.098, 2.547], [7.252, 2.934, 9.663], [3.927, 3.469, 9.521]], "O": [[0.495, 5.817, 7.2], [8.972, 9.706, 5.741], [0.536, 8.487, 1.498], [0.415, 0.993, 9.21], [0.195, 6.41, 9.677], [7.512, 8.394, 0.566], [7.336, 4.383, 1.275], [7.238, 5.358, 7.736], [2.055, 3.639, 6.145], [1.882, 3.348, 9.123], [0.593, 0.855, 3.602], [0.972, 8.223, 4.514], [7.565, 1.309, 1.02], [3.385, 7.408, 6.823], [9.154, 6.288, 2.388], [1.069, 8.431, 8.075], [5.886, 4.144, 3.497], [7.747, 9.26, 3.427], [1.989, 6.486, 2.082], [5.591, 7.316, 8.272], [6.459, 8.968, 5.791], [5.914, 6.545, 2.106], [9.034, 3.258, 8.8], [2.701, 3.062, 3.784], [3.907, 8.049, 4.279], [8.486, 7.709, 7.861], [1.638, 0.544, 6.017], [2.808, 5.705, 4.73], [5.258, 6.012, 5.706], [4.583, 4.544, 1.36], [7.162, 0.448, 8.448], [6.493, 2.959, 5.91], [3.183, 0.294, 9.074], [3.921, 5.138, 8.113], [3.668, 2.103, 1.177], [0.356, 2.74, 1.427], [4.241, 0.792, 6.344], [2.863, 9.716, 1.841], [3.264, 7.227, 9.544], [0.484, 4.609, 4.167], [5.465, 1.667, 3.821], [8.113, 7.182, 4.998], [8.037, 2.693, 3.656], [5.357, 9.802, 0.719], [5.568, 2.913, 8.577]], "Si": [[6.566, 2.799, 4.299], [3.859, 0.546, 0.696], [0.502, 2.575, 9.57], [6.919, 0.056, 0.217], [0.542, 6.89, 1.417], [0.632, 9.75, 4.939], [6.039, 4.942, 2.041], [7.812, 8.782, 4.964], [1.98, 4.29, 4.659], [0.156, 7.104, 8.153], [4.091, 6.789, 8.25], [3.91, 6.787, 5.323]]}}, "run_times": ["a learned potential's quench at 7 K/ps in LAMMPS, 4 melts to a run, 4 runs (398 to 401 atoms): 4,139 to 4,222 s each on 4 vCPUs (AMD EPYC).", "a learned potential's quench of 6 small cells in LAMMPS (78 atoms): 227 s on 4 vCPUs (AMD EPYC).", "r²SCAN relaxation, 6 runs (78 to 81 atoms): 19 to 75 s each on 16 vCPUs (Intel Xeon).", "r²SCAN single point, 6 runs (78 to 81 atoms): 8 to 31 s each on 16 vCPUs (AMD EPYC, Intel Xeon).", "HSE06 single point, 6 runs (78 to 81 atoms): 12 to 30 s each on 16 vCPUs (AMD EPYC, Intel Xeon)."]}